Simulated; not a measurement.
{"formula": "CsLiSi2O5", "space_group": "P2_1", "property": "orbital make-up of the electronic states", "method": {"name": "r²SCAN, with Löwdin's projections of the states", "program": "our DFT code", "known_error": "In our tests on 61 crystals, our DFT code and VASP agreed within 0.05 eV on a centre and 1 point on a share nine times in ten, but another choice of orbitals often changes a share by 10 to 60% of itself, and typically moves a centre by 0.1 eV, or by 0.3 for an early metal's d and 0.7 for a metal's p."}, "notes": ["Our DFT code projects the states on free atoms' orbitals, made orthogonal by Löwdin's method, and our own script averages over energy, so counts and shares are approximate.", "A shell's centre is the mean energy of the middle 80% of its filled states, over all its element's atoms, and its marks are the means around their 10% and 90% points. Its count includes its share of the bonds, so a formally empty shell has one too.", "What a shell has below the lowest energy that is counted, as in the 2s bands of N, O and F, is left out, so its count can be short.", "Energies are from the valence-band top, and states are counted down to −12 eV, or −17 for Cs 5p. A shell may have gaps between its marks, so its centre is a mean and needn't be a level. Weight in a distant band can pull a mark far out, and the centre too.", "The shares of the highest filled and the lowest empty state are means over any states that are degenerate with them. Those within 0.3 eV can differ, since a flatter band nearby can outweigh that state.", "The empty d shell of Cs isn't projected on, so the other atoms' shares take in part of that weight.", "These states are calculated without spin–orbit coupling, which would split Cs 5p.", "The remaining notes are on the crystal's structure and ground state.", "The gap in r²SCAN is typically 20 to 30% too narrow, by our tests."], "caution": "Some of these results are doubtful; see the notes after them.", "structure": {"cell": {"a": 6.244, "b": 4.938, "c": 8.377, "beta": 95.42}, "sites": [["Cs", "2a", 0.0385, 0, 0.178], ["Li", "2a", 0.1282, 0.0071, 0.5858], ["Si", "2a", 0.3726, 0.4799, 0.4353], ["Si", "2a", 0.4482, 0.0418, 0.8883], ["O", "2a", 0.1535, 0.3624, 0.4855], ["O", "2a", 0.2123, 0.994, 0.8095], ["O", "2a", 0.369, 0.493, 0.2389], ["O", "2a", 0.4154, 0.7958, 0.4985], ["O", "2a", 0.4821, 0.3537, 0.9541]], "relaxed_in": "r²SCAN", "starting_structure": "a guess, made by putting other elements into another crystal's structure, and relaxing or resizing it with learned potentials"}, "values": {"filled_shells": {"Cs 5p": {"electrons_per_atom": 5.9, "centre_eV": -6.04, "lower_mark_eV": -6.5, "upper_mark_eV": -4.7}, "Si 3p": {"electrons_per_atom": 0.9, "centre_eV": -4.64, "lower_mark_eV": -7.3, "upper_mark_eV": -1.4}, "O 2p": {"electrons_per_atom": 5.2, "centre_eV": -2.59, "lower_mark_eV": -6.6, "upper_mark_eV": -0.4}}, "shares_within_0.3_eV_of_the_valence_band_top_percent": {"O 2p": 94, "Si 3p": 2, "the rest": 4}, "shares_within_0.3_eV_of_the_conduction_band_bottom_percent": {"O 2p": 3, "Si 3p": 2, "the rest": 95}, "shares_of_the_highest_filled_state_percent": {"O 2p": 94, "Si 3p": 2, "the rest": 4}, "shares_of_the_lowest_empty_state_percent": {"Si 3p": 1, "O 2p": 1, "the rest": 98}}, "ground_state": {"method": "r²SCAN", "program": "our DFT code", "energy_above_hull_meV_per_atom": 0, "magnetic_order": "none"}, "notes_on_the_results": {"notes": ["The highest energy at which Cs 5p holds most of the states is −5.63 eV, with no empty range between that and the next filled states.", "The rest of the states lies in shells that aren't named, such as most elements' outer s, or in no orbital, as between the atoms. At the conduction-band bottom it is so large that the named shells are a poor description. Most metals' empty p shells aren't projected on, so their neighbours' counts and shares take in part of that weight."]}, "run_times": {"this_property": ["Our DFT code, r²SCAN single point with density of states (18 atoms, 60 k-points, 693-point k-mesh for the density of states): 34 s on 16 vCPUs (AMD EPYC)."]}}